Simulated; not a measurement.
{"formula": "ScMn3Ge2", "space_group": "P6_3/mmc", "property": "Bader charges", "method": {"name": "r²SCAN, with Bader's analysis of the density", "program": "our DFT code", "known_error": "In our tests on over 100 crystals, our DFT code's and VASP's mean charges of an element differed by 0.01 e in the median, and by about 0.3 e at most, in perchlorates, where our DFT code's match a calculation with all the electrons."}, "notes": ["Sites are numbered by element in the order of the structure's list, and are given only where an element's atoms differ by 0.05 e or more.", "A Bader charge is not an oxidation state: in a salt it's usually smaller, and in an alloy it also counts how the atoms share the space.", "Our own script averages the atoms' charges, and gives any maximum of the density on a bond between two like atoms of a non-metal or metalloid to those atoms.", "Electrons between the atoms, as in an electride, count as an atom's unless the density has a maximum there.", "The remaining notes are on the crystal's structure and ground state.", "r²SCAN can give a metal moments that are too large, or that the real one lacks, and can choose the wrong order.", "r²SCAN's large moments on Mn made several metals' volumes over 5% too large in our tests."], "structure": {"cell": {"a": 4.186, "c": 12.952}, "sites": [["Sc", "2b", 0, 0, 0.25], ["Mn", "2a", 0, 0, 0], ["Mn", "4f", "1/3", "2/3", 0.0818], ["Ge", "4f", "1/3", "2/3", 0.6271]], "relaxed_in": "r²SCAN", "starting_structure": "a guess, made by putting other elements into a known structure and scaling its cell"}, "values": {"mean_charges_e": {"Sc": 1.57, "Mn": 0.32, "Ge": -1.27}, "charges_of_unlike_sites_e": {"Mn1": 0.42, "Mn2": 0.27}, "mean_basin_volumes_Å3": {"Sc": 12.1, "Mn": 13.7, "Ge": 22.6}}, "ground_state": {"method": "r²SCAN", "program": "our DFT code", "energy_above_hull_meV_per_atom": 66, "magnetic_order": "ferrimagnetic"}, "run_times": {"this_property": ["Our DFT code, r²SCAN single point with Bader charges (12 atoms, 576 k-points, spin-polarised): 25 s on 16 vCPUs (AMD EPYC)."]}}